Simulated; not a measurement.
{"series": "Pairs of La on a site of Al with a defect on a site of Al in α-Al2O3, at the charge +2", "what_changes": "the partner", "about": "These values are gathered from the members' own records, and the series may have further members that aren't given here. A pair of members is compared in the methods that have both. The methods disagree on it if two put it in opposite orders, each by more than any stated margin, and it's otherwise too close to tell if one is within that margin. Signs are counted likewise. A percentage is null where the mean size is within the margin. Agreement between methods doesn't show that they're right.", "quantities": [{"quantity": "the relaxation volume with the Fermi level tied to the conduction band's edge, in Å³", "methods_and_checks": ["Plane-wave PAW DFT, from supercells' stresses, with each method on its own lattice. Against measurements, and as a share of their mean size, HSE06 missed the volumes of 12 dopants in Si, Ge, GaAs and diamond by 20% on average, the pressure shifts of 16 levels in Si, Ge, GaAs and InP by 19%, and the traceless dipoles of 6 defects in Si and diamond by 26%, with every clear sign right. Most of those levels' shifts are largely the band's own. No other host was checked, and so no oxide or nitride."], "members": [{"member": "C on a site of Al", "HSE06": 35.8, "DD-r²SCAN": 35.1, "r²SCAN": 35.5}, {"member": "Ge on a site of Al", "HSE06": 36.7, "DD-r²SCAN": 36.4, "r²SCAN": 36.0}, {"member": "Si on a site of Al", "note": "In the search this pair lay above its separated parts at every Fermi level, so it isn't bound, and would last only while they can't move.", "HSE06": 32.4, "DD-r²SCAN": 32.3, "r²SCAN": 31.6}, {"member": "Y on a site of Al", "HSE06": 47.5, "DD-r²SCAN": 47.5, "r²SCAN": 46.4}], "agreement": {"margin": 0.7, "all methods": {"on_each_member's_sign": {"agree": 4, "disagree": 0}, "on_each_pair's_order": {"agree": 5, "disagree": 0, "too_close_to_tell": 1}}, "DD-r²SCAN against HSE06": {"on_each_member's_sign": {"agree": 4, "disagree": 0}, "on_each_pair's_order": {"agree": 6, "disagree": 0}, "mean_difference": -0.275, "mean_absolute_difference_as_percent_of_the_mean_size": 0.7, "mean_absolute_difference_in_changes_between_members_as_percent_of_their_mean_size": 5.0}, "r²SCAN against HSE06": {"on_each_member's_sign": {"agree": 4, "disagree": 0}, "on_each_pair's_order": {"agree": 5, "disagree": 0, "too_close_to_tell": 1}, "mean_difference": -0.725, "mean_absolute_difference_as_percent_of_the_mean_size": 1.9, "mean_absolute_difference_in_changes_between_members_as_percent_of_their_mean_size": 5.4}}}]}